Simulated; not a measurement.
{"formula": "La3Mg2Au3Al", "space_group": "Amm2", "property": "plasma frequency and Fermi velocity", "method": {"name": "r²SCAN", "program": "The DFT code and BoltzTraP2 26.3.1", "known_error": "In our tests on 28 metals, its plasma frequencies missed the measured ones by 13% in the median and were mostly too high, most of all in the magnets Fe and FeSn, at 1.7 and 2.6 times the measured."}, "notes": ["BoltzTraP2 interpolated the bands from 413 irreducible k-points. The sums over the Fermi surface are at 300 K, without spin–orbit coupling. The plasma frequency is Drude's, unscreened. All electrons are taken to have one mean free path λ, which isn't calculated. Correlations that make electrons heavier are left out."], "values": {"plasma_frequency_eV": 3.17, "rms_fermi_velocity_1e5_m_per_s": 3.72, "resistivity_times_mean_free_path_1e-16_ohm_m2": 19.4, "lowest_plasma_frequency_eV": 2.38, "highest_plasma_frequency_eV": 4.2, "resistivity_times_mean_free_path_along_best_axis_1e-16_ohm_m2": 11.8, "resistivity_times_mean_free_path_along_worst_axis_1e-16_ohm_m2": 32.5}, "structure": {"cell": {"a": 4.201, "b": 13.67, "c": 7.746}, "sites": [["La", "2a", 0, 0, 0], ["La", "4d", 0, 0.206, 0.3622], ["Mg", "4e", 0.5, 0.116, 0.6885], ["Au", "2a", 0, 0, 0.5591], ["Au", "4e", 0.5, 0.1653, 0.0704], ["Al", "2b", 0.5, 0, 0.3401]], "relaxed_in": "r²SCAN", "starting_structure": "a guess, made by putting other elements into another crystal's structure, and relaxing or resizing it with learned potentials"}, "ground_state": {"method": "r²SCAN", "program": "dft", "energy_above_hull_meV_per_atom": 6, "magnetic_order": "none"}, "notes_on_the_results": {"notes": ["The plasma frequency is 4.20 eV along a, 2.63 along c and 2.38 along b, with a root mean square of 3.17. On their own k-mesh, these sums have 0.69 states per eV and atom at the Fermi level.", "The resistivity times λ is 11.8 × 10⁻¹⁶ Ω m² along a, 25.5 along c and 32.5 along b, with a harmonic mean of 19.4."]}, "run_times": {"this_property": ["r²SCAN single point with band energies (9 atoms, 210 k-points, bands at 70 k-points): 50 s on 4 vCPUs (AMD EPYC).", "r²SCAN single point with band energies, 4 runs (9 atoms, 210 k-points): from 22 s (bands at 175 k-points) to 50 s (bands at 320 k-points) on 16 vCPUs, summing to 2.2 min.", "BoltzTraP2, band interpolation and Boltzmann transport, 3 runs (9 atoms, 6 bands): from 3 s (175 irreducible k-points) to 4 s (413 irreducible k-points) on 4 vCPUs (AMD EPYC), summing to 11 s.", "Together these used 39 vCPU-minutes."]}}